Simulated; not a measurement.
{"property": "nucleation of a metal on a surface: a small cluster, flat against heaped", "metal": "Sn", "atoms": 3, "substrate": "Rh(111)", "series": ["Sn clusters on Rh(111), by the number of atoms", "Clusters of 3 atoms on Rh(111), by the metal", "Clusters of 3 Sn atoms, by the substrate"], "slab": "The slab was cut from the bulk crystal, and its lowest 32 atoms are held. Its cell has 64 atoms.", "method": "Plane-wave PAW DFT, with a dipole correction, a 3×3 k-mesh and 0.15 eV of Gaussian smearing, from which the energies are extrapolated to none. PBEsol (cutoff 420 eV) chose the structures. r²SCAN+rVV10 (450 eV) and RPBE (420 eV) relaxed those again wherever they give a value, with no wider search. Each of these has its own lattice constant. In the DFT code each final energy had a search for lower electronic states with collinear spins, which doesn't try every magnetic order. There is no spin–orbit, zero-point or thermal term, and no vibrations were calculated. The free atom is in each method's lowest state, which needn't be the real atom's.", "search": "The learned potentials PET-MAD-S v1.6.0 and PET-OMat-S v1.0.0 (with D3) relaxed 200 random, grown and altered starts, and any that split or came within 4.3 Å of its periodic image was dropped. PBEsol at 420 eV on a 2×2 k-mesh shifted off Γ began to relax 11 of their low structures, and went on with 6, of which 4 had the full settings. A potential also chose some of the relaxations' steps, but every structure here ends on DFT's own forces (at most 0.06 eV/Å, or 0.08 in the other relaxed methods).", "definitions": "A cluster is heaped if an atom sits on top of others, or stands over 1.2 Å above one and clearly further from the slab, so an upright one counts. Any other is called flat, and can be tilted, puckered or even three-dimensional. Either may be a saddle. One under which a bond of the slab has parted counts apart, as reacted. Reactions, alloying and defects weren't searched for. But for their difference, the energies are of the lower of flat and heaped, and a positive binding is a gain.", "known_errors": "This method missed our own marks against measurements. In r²SCAN+rVV10, dimers' binding on metals had a median error of 47% (0.09 eV; always guessing the measured median gives 34%), too strong in 6 of 14, with the right sign in 10 of 11 changes over 0.1 eV. Lone atoms' binding, nearly all on metals, had a median error of 26% (0.53 eV; always guessing the measured median gives 15%), too strong in 21 of 26, with the right sign in 48 of 62 changes over 0.1 eV. Whether the flat cluster of six is the lower gave the observed wetting in 50 of 59 pairs, and wrongly said 'wets' in 9 and 'does not wet' in 0, while guessing that metals alone are wetted gets 50. No nitride, silica or passivated face was among these. A search of twice the effort from another seed, on 25 random pairs of this sort, ended over 0.1 eV lower for 8 of 129 structures and as much higher for 1 (by at most 1.2 eV, or 11% of that one's binding against free atoms). It found 6 forms that the first hadn't, and missed 3. With a denser mesh (and a metal one layer thicker) or a wider sheet, the binding per atom of 12 clusters of four against free atoms moved by at most 0.09 eV (2%). Heaped less flat moved by at most 0.11 eV (10% of its mean size), but for one case whose new search missed the lowest heap, by 2.0 eV.", "doubts": ["Some of these results are doubtful; see the notes after them."], "energies_eV": {"heaped less flat, for the whole cluster (positive if flat is lower)": {"PBEsol": 2.39, "r²SCAN+rVV10": 2.44, "RPBE": 2.07}, "binding per atom, against lone adatoms": {"PBEsol": 0.07, "r²SCAN+rVV10": 0.07, "RPBE": 0.04}, "binding of the last atom, against a lone adatom": {"PBEsol": 0.1, "r²SCAN+rVV10": 0.11, "RPBE": 0.05}, "binding per atom, against free atoms": {"PBEsol": 5.09, "r²SCAN+rVV10": 5.0, "RPBE": 4.12}}, "agreement_on_the_sign": {"heaped less flat, for the whole cluster (positive if flat is lower)": "all 3 methods agree", "binding per atom, against lone adatoms": "too close to tell, as a value is within 0.04 eV of zero"}, "structures_in_PBEsol": {"surface_cell_ang": [[10.69, 0.0], [5.35, 9.26]], "flat": {"shape": "planar", "raised_atoms": 0, "distances_between_neighbours_ang": [3.27, 3.27], "each_atom's_nearest_in_the_slab_ang": ["Rh 2.63, Rh 2.63, Rh 2.69", "Rh 2.62, Rh 2.69, Rh 2.69", "Rh 2.63, Rh 2.63, Rh 2.69"], "heights_over_the_clean_slab's_highest_atom_but_H_ang": [2.19, 2.21, 2.19], "largest_move_of_a_slab_atom_but_H_ang": 0.06, "bader_charge_e": 1.42, "atoms'_Hirshfeld_moments_muB": [0.0, 0.0, 0.0], "moment_of_the_cell_muB": 0.0, "work_function_eV": 4.7, "binding_within_the_cluster_lifted_off_and_frozen_eV": 4.11, "binding_of_that_frozen_cluster_to_the_slab_eV": 11.16, "distance_to_its_periodic_image_ang": 5.1, "atoms_from_its_middle_ang": ["Sn 0.89 -2.69 -0.01", "Sn 1.00 0.58 0.01", "Sn -1.89 2.11 -0.01"], "nearest_slab_atoms_ang": ["Rh 2.26 1.31 -2.16", "Rh -3.14 1.26 -2.15", "Rh -0.48 -3.35 -2.15", "Rh -1.77 3.63 -2.16", "Rh 2.26 -3.35 -2.16", "Rh 0.89 -1.04 -2.14", "Rh -0.46 1.29 -2.14"]}, "heaped": {"shape": "planar", "raised_atoms": 1, "distances_between_neighbours_ang": [2.84, 2.85, 3.28], "each_atom's_nearest_in_the_slab_ang": ["Rh 2.60, Rh 2.60, Rh 2.69", "Rh 2.60, Rh 2.60, Rh 2.67", "Rh 4.44"], "heights_over_the_clean_slab's_highest_atom_but_H_ang": [2.14, 2.15, 4.47], "largest_move_of_a_slab_atom_but_H_ang": 0.07, "bader_charge_e": 0.94, "atoms'_Hirshfeld_moments_muB": [0.0, 0.0, 0.0], "moment_of_the_cell_muB": 0.0, "work_function_eV": 4.33, "binding_within_the_cluster_lifted_off_and_frozen_eV": 5.94, "binding_of_that_frozen_cluster_to_the_slab_eV": 6.94, "distance_to_its_periodic_image_ang": 8.0, "atoms_from_its_middle_ang": ["Sn 1.42 -0.82 -0.78", "Sn -1.42 0.82 -0.77", "Sn 0.00 0.00 1.55"], "nearest_slab_atoms_ang": ["Rh 1.32 -2.36 -2.87", "Rh 2.70 0.03 -2.87", "Rh -2.72 -0.02 -2.87", "Rh -1.35 2.37 -2.87", "Rh -0.02 0.01 -2.89"]}}, "lone_adatom": {"binding_against_the_free_atom_eV": {"PBEsol": 5.02, "r²SCAN+rVV10": 4.93, "RPBE": 4.07}, "in_PBEsol": {"each_atom's_nearest_in_the_slab_ang": ["Rh 2.62, Rh 2.63, Rh 2.63"], "heights_over_the_clean_slab's_highest_atom_but_H_ang": [2.12], "largest_move_of_a_slab_atom_but_H_ang": 0.07, "bader_charge_e": 0.56, "atoms'_Hirshfeld_moments_muB": [0.0], "moment_of_the_cell_muB": 0.0, "work_function_eV": 4.95}}, "free_atom's_unpaired_electrons": {"PBEsol": 2.0, "r²SCAN+rVV10": 2.0, "RPBE": 2.0}, "clean_slab_in_PBEsol": {"work_function_eV": 5.29}, "other_runs": "Those of the lone adatom, the clean slab and the other references are in this pair's record of two atoms, and each smaller cluster's in its own.", "notes_on_the_results": {"doubts": ["The program questioned the state or energy of the flat cluster in r²SCAN+rVV10 (lower_energy_magnetic_state) and the free atom in PBEsol (fractionally_occupied_shell).", "The clean slab is magnetic in r²SCAN+rVV10, which may be an artefact, and the energies there include whatever of that magnetism the metal quenches."]}, "run_times": ["search for a cluster's structures on the learned potential PET-MAD-S v1.6.0 (67 atoms): 485 s on 8 vCPUs (AMD EPYC).", "search for a cluster's structures on the learned potential PET-OMat-S v1.0.0 (67 atoms): 249 s on 8 vCPUs (AMD EPYC).", "PBEsol points of a first look at a cluster (first steps chosen on PET-MAD-S v1.6.0, corrected to them), in the DFT code, 6 runs (67 atoms): 16 to 24 s each on one H100.", "PBEsol points of a first look at a cluster (first steps chosen on PET-OMat-S v1.0.0, corrected to them), in the DFT code, 5 runs (67 atoms): 15 to 23 s each on one H100.", "PBEsol points that relax a cluster, with the search for lower states (first steps chosen on PET-MAD-S v1.6.0, corrected to them), in the DFT code, 4 runs (67 atoms): 26 to 47 s each on one H100.", "r²SCAN+rVV10 points that relax a cluster, with the search for lower states (first steps chosen on PET-MAD-S v1.6.0, corrected to them), in the DFT code, 2 runs (67 atoms): 33 to 41 s each on one H100.", "RPBE points that relax a cluster, with the search for lower states (first steps chosen on PET-MAD-S v1.6.0, corrected to them), in the DFT code, 2 runs (67 atoms): 34 to 42 s each on one H100.", "PBEsol single points of a cluster lifted off its slab, with the search for lower states, in the DFT code, 2 runs (3 atoms): 9 to 12 s each on one H100."]}